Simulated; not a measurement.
{"series": "Tensile strength of grain boundaries of Ni (fcc) with Se", "what_changes": "the boundary, and with it the coverage", "about": "These values are gathered from the members' own records, and the series may have further members that aren't given here. A pair of members is compared in the methods that have both. The methods disagree on it if two put it in opposite orders, each by more than any stated margin, and it's otherwise too close to tell if one is within that margin. Signs are counted likewise. A percentage is null where the mean size is within the margin. Agreement between methods doesn't show that they're right.", "quantities": [{"quantity": "the ideal tensile strength, in GPa", "methods_and_checks": ["Plane-wave PAW DFT in VASP 6.6.1 (our patched build, which its runs name), at 0 K, without vibrations or spin–orbit coupling. A periodic bicrystal is stretched along its boundaries' normal, with its width held at the bulk's and no shear strain, and its atoms are relaxed at each step. The strength is the highest normal stress on that path. r²SCAN, PBEsol and RPBE each have a path of their own, on their own lattice and with their own random shaking. The cell is too small for a crack or a dislocation to start locally, so this is an ideal strength, far above a real one. In our tests, other shaking and a finer k-mesh changed 15 strengths of six boundaries by a median 2%, but one by over 10% (Cu with Bi), and moved Cu's stresses before the peak by up to 9% of its strength, and Al's by about 5%. Merely rerunning an Ir boundary that rearranges changed its strength by up to 12%. Doubling the cell's narrow side lowered the strength of Mo's Σ5 (310) by 11%, and made the Σ3 (111) of Mo and W give way sooner too, but didn't change that of NiAl's Σ5 (310). A second code, our DFT code, with the unstretched cell's height and shear relaxed, gave seven r²SCAN strengths from 5% lower to 0.5% higher. This sort passed its lab check, of the sign of a guest's effect in metals, but with no margin. By the median of two or three boundaries, r²SCAN had the right sign for 36 of 37 pairs of guest and metal that mechanical tests find embrittled, and for 4 of 6 that they find strengthened. Three of those six changes are within 2% of zero, and it wrongly has Th weaken Ir by about 30%. Two more pairs had too few values. Most of the measurements are loose, and the strengths' sizes are unchecked."], "members": [{"member": "Σ5 (210)[001] symmetric tilt boundary, at 7.4 atoms per nm²"}, {"member": "Σ5 (310)[001] symmetric tilt boundary, at 5.2 atoms per nm²"}]}, {"quantity": "its change from that of the clean boundary, in per cent", "methods_and_checks": ["Plane-wave PAW DFT in VASP 6.6.1 (our patched build, which its runs name), at 0 K, without vibrations or spin–orbit coupling. A periodic bicrystal is stretched along its boundaries' normal, with its width held at the bulk's and no shear strain, and its atoms are relaxed at each step. The strength is the highest normal stress on that path. r²SCAN, PBEsol and RPBE each have a path of their own, on their own lattice and with their own random shaking. The cell is too small for a crack or a dislocation to start locally, so this is an ideal strength, far above a real one. In our tests, other shaking and a finer k-mesh changed 15 strengths of six boundaries by a median 2%, but one by over 10% (Cu with Bi), and moved Cu's stresses before the peak by up to 9% of its strength, and Al's by about 5%. Merely rerunning an Ir boundary that rearranges changed its strength by up to 12%. Doubling the cell's narrow side lowered the strength of Mo's Σ5 (310) by 11%, and made the Σ3 (111) of Mo and W give way sooner too, but didn't change that of NiAl's Σ5 (310). A second code, our DFT code, with the unstretched cell's height and shear relaxed, gave seven r²SCAN strengths from 5% lower to 0.5% higher. This sort passed its lab check, of the sign of a guest's effect in metals, but with no margin. By the median of two or three boundaries, r²SCAN had the right sign for 36 of 37 pairs of guest and metal that mechanical tests find embrittled, and for 4 of 6 that they find strengthened. Three of those six changes are within 2% of zero, and it wrongly has Th weaken Ir by about 30%. Two more pairs had too few values. Most of the measurements are loose, and the strengths' sizes are unchecked."], "members": [{"member": "Σ5 (210)[001] symmetric tilt boundary, at 7.4 atoms per nm²"}, {"member": "Σ5 (310)[001] symmetric tilt boundary, at 5.2 atoms per nm²"}]}]}